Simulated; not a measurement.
{"series": "Adsorption of water and the alcohols, ROH, on β-Si₃N₄(0001) with 6.0 NH₂ and 6.0 NH per nm², beyond DFT", "what_changes": "the group R", "about": "These values are gathered from the members' own records, and the series may have further members that aren't given here. A pair of members is compared in the methods that have both. The methods disagree on it if two put it in opposite orders, each by more than any stated margin, and it's otherwise too close to tell if one is within that margin. Signs are counted likewise. A percentage is null where the mean size is within the margin. Agreement between methods doesn't show that they're right.", "quantities": [{"quantity": "adsorption energy, in eV", "methods_and_checks": ["Plane-wave PAW DFT, with one adsorbate in a periodic slab's cell. A learned potential proposed the poses, r²SCAN+rVV10 relaxed the best, and the other functionals took its lowest structure, which they relaxed again on metals and left as it was elsewhere, so another form may be lower in them. Each value is for the lowest structure found in which the adsorbate stays whole, counted from the clean slab and the free adsorbate, and is negative for binding. A member that reacted in every start, or in effect in its lowest structure, is missing. Reactions weren't searched for and no barrier was calculated, so a member with no remark on a lower product may be only metastable too. Members can also differ in their cell, as each one's coverage shows, and unlike surfaces in their slab's thickness and in how fully they're ended. The methods beyond DFT are single points on r²SCAN+rVV10's structures. The RPA takes the whole slab and PBEsol's orbitals, and rSE adds renormalised single excitations. A CCSD(T)-corrected value is RPA+rSE's on the slab, or failing that r²SCAN+rVV10's, plus CCSD(T)'s difference from it on a capped cluster."], "members": [{"member": "H2O", "note": "0.7 per nm²; hydrogen-bonded; in r²SCAN+rVV10 its class is unchecked against measurements; in CCSD(T) its class is unchecked against measurements", "CCSD(T)-corrected": -0.43, "RPA+rSE": -0.51, "RPA": -0.35, "r²SCAN+rVV10": -0.57, "rev-vdW-DF2": -0.47, "RPBE-D3": -0.55, "HSE06-D3": -0.51, "ωB97M-V": -0.5}, {"member": "MeOH", "note": "0.7 per nm²; hydrogen-bonded; in r²SCAN+rVV10 its class is unchecked against measurements; in CCSD(T) its class is unchecked against measurements", "CCSD(T)-corrected": -0.46, "RPA+rSE": -0.49, "RPA": -0.4, "r²SCAN+rVV10": -0.53, "rev-vdW-DF2": -0.49, "RPBE-D3": -0.53, "HSE06-D3": -0.51, "ωB97M-V": -0.5}, {"member": "EtOH", "note": "0.7 per nm²; hydrogen-bonded; in r²SCAN+rVV10 its class is unchecked against measurements; in CCSD(T) its class is unchecked against measurements", "CCSD(T)-corrected": -0.49, "RPA+rSE": -0.53, "RPA": -0.42, "r²SCAN+rVV10": -0.57, "rev-vdW-DF2": -0.52, "RPBE-D3": -0.58, "HSE06-D3": -0.55, "ωB97M-V": -0.54}], "agreement": {"margin": 0.05, "all methods": {"on_each_member's_sign": {"agree": 3, "disagree": 0}, "on_each_pair's_order": {"agree": 0, "disagree": 0, "too_close_to_tell": 3}}, "RPA+rSE against CCSD(T)-corrected": {"on_each_member's_sign": {"agree": 3, "disagree": 0}, "on_each_pair's_order": {"agree": 0, "disagree": 0, "too_close_to_tell": 3}, "mean_difference": -0.05, "mean_absolute_difference_as_percent_of_the_mean_size": 10.9, "mean_absolute_difference_in_changes_between_members_as_percent_of_their_mean_size": null}, "RPA against CCSD(T)-corrected": {"on_each_member's_sign": {"agree": 3, "disagree": 0}, "on_each_pair's_order": {"agree": 1, "disagree": 0, "too_close_to_tell": 2}, "mean_difference": 0.07, "mean_absolute_difference_as_percent_of_the_mean_size": 15.2, "mean_absolute_difference_in_changes_between_members_as_percent_of_their_mean_size": null}, "r²SCAN+rVV10 against CCSD(T)-corrected": {"on_each_member's_sign": {"agree": 3, "disagree": 0}, "on_each_pair's_order": {"agree": 0, "disagree": 0, "too_close_to_tell": 3}, "mean_difference": -0.0967, "mean_absolute_difference_as_percent_of_the_mean_size": 21.0, "mean_absolute_difference_in_changes_between_members_as_percent_of_their_mean_size": null}, "rev-vdW-DF2 against CCSD(T)-corrected": {"on_each_member's_sign": {"agree": 3, "disagree": 0}, "on_each_pair's_order": {"agree": 0, "disagree": 0, "too_close_to_tell": 3}, "mean_difference": -0.0333, "mean_absolute_difference_as_percent_of_the_mean_size": 7.2, "mean_absolute_difference_in_changes_between_members_as_percent_of_their_mean_size": null}, "RPBE-D3 against CCSD(T)-corrected": {"on_each_member's_sign": {"agree": 3, "disagree": 0}, "on_each_pair's_order": {"agree": 0, "disagree": 0, "too_close_to_tell": 3}, "mean_difference": -0.0933, "mean_absolute_difference_as_percent_of_the_mean_size": 20.3, "mean_absolute_difference_in_changes_between_members_as_percent_of_their_mean_size": null}, "HSE06-D3 against CCSD(T)-corrected": {"on_each_member's_sign": {"agree": 3, "disagree": 0}, "on_each_pair's_order": {"agree": 0, "disagree": 0, "too_close_to_tell": 3}, "mean_difference": -0.0633, "mean_absolute_difference_as_percent_of_the_mean_size": 13.8, "mean_absolute_difference_in_changes_between_members_as_percent_of_their_mean_size": null}, "ωB97M-V against CCSD(T)-corrected": {"on_each_member's_sign": {"agree": 3, "disagree": 0}, "on_each_pair's_order": {"agree": 0, "disagree": 0, "too_close_to_tell": 3}, "mean_difference": -0.0533, "mean_absolute_difference_as_percent_of_the_mean_size": 11.6, "mean_absolute_difference_in_changes_between_members_as_percent_of_their_mean_size": null}}}]}